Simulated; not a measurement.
{"reaction": "Si(CH3)3(N(CH3)2) + AlCl3 → SiCl(CH3)2(N(CH3)2) + Al(CH3)Cl2", "what": "Exchange of ligands in the gas: CH3 on Si changes places with Cl on the Al of AlCl3.", "about": "One reaction of two uncharged molecules in the gas. The first is a precursor for atomic layer or chemical vapour deposition, a fragment of one or the product of its earlier exchanges, and the other a co-reactant, etchant, by-product or radical that it may meet. Such reactions run where doses overlap, and are only analogues of those on a surface. The reaction was listed by rule, so the same pair may react faster in another way, and its molecules may never have been made. Each is taken as a monomer, though some, such as BH3 and many of Al's, dimerise. Formulas show which atoms are joined, and no multiple bonds.", "method": {"program": "PySCF 2.15.1, in Gaussian basis sets with density fitting. Elements beyond Kr have scalar-relativistic core potentials, and lighter ones no relativity.", "search": "The learned potential OrbMol-v2 searched each molecule's shapes, conformers and spins. It sought the path from random guesses with the bonds half made, and by drawing the free molecules together, and followed each saddle down on both sides. Isomers of one complex are taken to interconvert freely.", "structures": "The lowest few forms of each molecule and the lowest path's saddles were relaxed in ωB97X-D3(BJ), in def2-TZVP with def2-SVP on C and H. So were that path's intermediates, and the reactants' complex and the deepest one where the potential binds them by over 34 kJ/mol, in one whole spin. That functional also gave the harmonic vibrations (by finite differences), the dipoles, the Mayer bond orders and the Hirshfeld charges, whose free atoms are spherical, spin-restricted Hartree–Fock ones.", "energies": "Single points on those structures in def2-TZVPD, with no counterpoise correction. ωB97M-V is the main method, and each molecule has the spin that is lowest in it. Open shells are unrestricted, and so is a singlet saddle, pair's complex or molecule with a partly filled d shell, where ωB97X-D3(BJ) finds that lower. Those states were tested for stability only in that functional, from which the others start. The d⁰ molecules of Cr, Ru and Os were tested too, unless a doubt says otherwise, but are taken as open shells only where all four functionals prefer that by 8 kJ/mol or more, since exact exchange favours it. Other singlet molecules are restricted and untested. r²SCAN has no exact exchange, and usually puts barriers too low. Spin–orbit coupling is left out, but for the levels of free O, OH and halogen atoms, which are from separate first-order PBE0 runs in our DFT code.", "CCSD(T)": "On restricted Hartree–Fock orbitals with a frozen core, in def2-TZVPP, plus MP2's change on going to def2-QZVPP. It isn't extrapolated to a complete basis. Transition metals' outer s and p shells, and the d shells of Ga to Br and In to I, are correlated in these valence bases with no counterpoise correction, which overbinds their saddles and complexes (by up to 26 kJ/mol, or 39%, in a few tests in MP2).", "thermal_terms": "Ideal gases at 1 bar, of rigid rotors with unscaled harmonic vibrations, each in one conformer. The entropy of modes under about 100 cm⁻¹ is damped by Grimme's formula. All the methods share these terms.", "rates": "Transition-state theory from the free reactants over each saddle, with Eckart's tunnelling. That is in series with their meeting, as hard spheres 5 Å across, and with the products' parting, by detailed balance with such a meeting (or for a single product, with its falling apart at kT/h). They're forward rates, in the limit of high pressure, with any complex in a steady state. An error of 10 kJ/mol changes one eightfold at 300 °C. The shared entropies' error can be tenfold too, and isn't in the spread."}, "known_errors": ["Against measurements on small molecules, ωB97M-V missed three of our five marks. Its reaction enthalpies are off by 7 kJ/mol on average (8%) in 27 cases with no transition metal, which passed, and by 20 (24%) in 14 with one, which missed. Its 16 rates of abstraction are off threefold on average, which passed. Its 12 other rates are off twentyfold, and their changes between like cases by 106%, which missed. The worst are its only two of transition metals: Ti(NMe2)4 with NH3 is ten million times too slow, for no known reason, and Fe(CO)4 with H2, which changes spin, 20,000 times too fast. Its 20 activation energies are off by 7 kJ/mol (42%), which missed. In that order CCSD(T), which lacks that Ti case, is off by 6%, 16%, elevenfold, eightfold and 21%. Four more cases have no calculated rate. Nearly all the rates are of silanes and germanes, and none is of Mo, W, Ru, Rh or Ir, nor of an exchange between centres, a silylation, an addition to an oxo or a transfer of O.", "In 47 random cases with a rate, most of them small, a separate search from other random starts gave one over ten times higher in 1 (2%), by 300,000 times, and over ten times lower in 2.", "DFT refines only the potential's lowest saddle for a stage, unless that fails. "], "molecules": {"Si(CH3)3(N(CH3)2)": {"spin": "singlet", "reacting_bonds": ["Si–C 1.87 Å, order 1.13"], "charges_e": ["Si +0.41"], "dipole_D": 0.31, "symmetry_number": 1}, "AlCl3": {"spin": "singlet", "reacting_bonds": ["Al–Cl 2.07 Å, order 1.27"], "charges_e": ["Al +0.54"], "dipole_D": 0.0, "symmetry_number": 6}, "SiCl(CH3)2(N(CH3)2)": {"spin": "singlet", "reacting_bonds": ["Si–Cl 2.09 Å, order 1.10"], "charges_e": ["Si +0.40"], "dipole_D": 2.15, "symmetry_number": 1}, "Al(CH3)Cl2": {"spin": "singlet", "reacting_bonds": ["Al–C 1.93 Å, order 1.13"], "charges_e": ["Al +0.56"], "dipole_D": 2.13, "symmetry_number": 2}}, "reaction_enthalpy_at_298_K_kJ_mol": {"ωB97M-V": 14.6, "PW6B95-D3(BJ)": 14.4, "PBE0-D3(BJ)": 14.4, "r²SCAN-D4": 16.8, "CCSD(T)": 20.1, "range": "5.7 kJ/mol, 35% of their mean size", "signs": "agree"}, "of_which_zero_point_kJ_mol": -0.9, "reaction_entropy_at_298_K_J_mol_K": 15.3, "ωB97M-V_reaction_free_energy_at_1_bar_kJ_mol": {"100 °C": 9.2, "200 °C": 8.1, "300 °C": 7.1, "400 °C": 6.1}, "paths": [{"whole_spin": "singlet", "tries": 176, "path": "The lowest found. A lower one may exist.", "stages": [{"imaginary_mode_cm-1": "88i", "enthalpy_over_the_free_reactants_at_298_K_kJ_mol": {"ωB97M-V": 51.8, "PW6B95-D3(BJ)": 43.5, "PBE0-D3(BJ)": 54.0, "r²SCAN-D4": 53.7, "range": "10.5 kJ/mol, 21% of their mean size", "signs": "agree"}, "of_which_zero_point_kJ_mol": 5.6, "entropy_at_298_K_J_mol_K": -189.7, "parting": ["Si–C 2.97 Å, order 0.14", "Al–Cl 2.17 Å, order 0.90"], "forming": ["Si–Cl 3.25 Å, order 0.14", "Al–C 1.98 Å, order 0.92"], "charge_on_the_first_reactants_atoms_e": 0.42, "structure_Å": "C 0.00 0.00 0.00; H -1.05 0.32 0.08; H 0.14 -0.47 -0.99; H 0.65 0.89 0.08; N 0.34 -0.95 1.06; C 1.73 -1.39 0.98; H 1.96 -2.12 1.78; H 2.40 -0.52 1.09; H 1.92 -1.88 0.02; Si -0.79 -1.64 2.06; C -0.08 -2.60 3.47; H 0.73 -2.02 3.93; H 0.32 -3.56 3.12; H -0.86 -2.79 4.22; C -2.52 -4.05 2.06; H -3.57 -4.32 1.81; H -2.63 -3.16 2.70; H -2.12 -4.86 2.69; C -2.36 -0.68 2.25; H -2.84 -0.94 3.20; H -3.05 -0.91 1.43; H -2.13 0.39 2.24; Al -1.71 -4.23 0.26; Cl 0.44 -4.39 0.43; Cl -2.12 -2.38 -0.82; Cl -2.53 -5.91 -0.74"}], "lowest_complexes_found": [{"what": "the reactants' complex", "enthalpy_over_the_free_reactants_at_298_K_kJ_mol": {"ωB97M-V": -171.8, "PW6B95-D3(BJ)": -171.4, "PBE0-D3(BJ)": -169.2, "r²SCAN-D4": -165.4, "range": "6.4 kJ/mol, 4% of their mean size", "signs": "agree"}, "entropy_at_298_K_J_mol_K": -201.5, "parting": ["Si–C 1.85 Å, order 1.22", "Al–Cl 2.12 Å, order 1.10"], "forming": ["Si–Cl 3.66 Å, order 0.03", "Al–C 3.50 Å, order 0.00"], "other_bonds_between_the_two": ["N–Al 1.98 Å, order 0.63"], "charge_on_the_first_reactants_atoms_e": 0.33}]}], "rates": {"°C": [100, 200, 300, 400], "log10_rate_constant_cm3_per_molecule_and_s": {"ωB97M-V": [-23.7, -22.0, -20.9, -20.1], "PW6B95-D3(BJ)": [-22.5, -21.1, -20.1, -19.5], "PBE0-D3(BJ)": [-24.0, -22.2, -21.1, -20.3], "r²SCAN-D4": [-23.9, -22.2, -21.1, -20.2], "range": [1.5, 1.1, 1.0, 0.8]}, "ωB97M-V_log10_chance_per_collision": [-14.1, -12.5, -11.4, -10.7], "ωB97M-V_limited_at_300_°C_by": "a saddle", "ωB97M-V_tunnelling_factor_at_the_highest_saddle": [1.0, 1.0, 1.0, 1.0]}, "doubts": ["Some of these results are doubtful; see the notes after them."], "notes_on_the_results": {"doubts": ["At 100 °C and 1 bar a complex's free energy in ωB97M-V is 96 kJ/mol under both the free reactants' and the products'. So once collisions have cooled it the pair can be held there, and the products may come far more slowly than this rate, which counts only free reactants."]}, "run_times": ["search over shapes, conformers and spins, with the learned potential OrbMol-v2, 4 runs (4 to 22 atoms): 13 to 74 s each on 4 vCPUs (AMD EPYC).", "ωB97X-D3(BJ) relaxations and vibrations, and single points in four functionals, in PySCF, 2 runs (19 to 22 atoms): 660 to 908 s each on 8 vCPUs (AMD EPYC).", "ωB97X-D3(BJ) relaxations and vibrations, and single points in four functionals, in PySCF, 2 runs (4 to 7 atoms): 68 to 96 s each on 4 vCPUs (AMD EPYC).", "search for a reaction's path, with the learned potential OrbMol-v2, 2 runs (26 atoms): 1,259 to 1,263 s each on 16 vCPUs (AMD EPYC).", "ωB97X-D3(BJ) saddle search and vibrations, and single points in four functionals, in PySCF (26 atoms): 2,416 s on 16 vCPUs (AMD EPYC).", "ωB97X-D3(BJ) relaxation of a complex, its vibrations, and single points in four functionals, in PySCF (26 atoms): 2,525 s on 16 vCPUs (AMD EPYC).", "CCSD(T) in a triple-zeta basis, and MP2 in that and a quadruple-zeta one, in PySCF (22 atoms): 2,165 s on 32 vCPUs (AMD EPYC).", "CCSD(T) in a triple-zeta basis, and MP2 in that and a quadruple-zeta one, in PySCF (4 atoms): 81 s on 4 vCPUs (AMD EPYC).", "CCSD(T) in a triple-zeta basis, and MP2 in that and a quadruple-zeta one, in PySCF (19 atoms): 3,277 s on 16 vCPUs (AMD EPYC).", "CCSD(T) in a triple-zeta basis, and MP2 in that and a quadruple-zeta one, in PySCF (7 atoms): 114 s on 8 vCPUs (AMD EPYC)."]}